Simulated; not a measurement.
{"formula": "Fr2TaI6", "space_group": "I4/mmm", "property": "magnetic ordering temperature, exchange couplings and magnons", "method": {"name": "r²SCAN+rVV10 fit to collinear orders' energies, with a classical Monte Carlo", "program": "The DFT code and UppASD 6.0.2", "known_error": "On insulators in our tests, it came within a quarter of the measured ordering temperature for 8 of 17, and was mostly too high."}, "notes": ["These values belong to the calculated collinear order, which may well not be the real one, and another order would have others.", "The couplings are from the energies of collinear orders, with the relaxed crystal held. 9 runs were made, in cells of up to 36 atoms. The k-meshes have 32 to 64 points.", "The model leaves out anisotropy, which can hold a collinear order against a small gain.", "The Curie–Weiss temperature is much rougher than an ordering temperature, and can have the wrong sign where couplings compete.", "A coupling's neighbours are the number of such pairs that an atom of its first site has, on average.", "With the same couplings, quantum spins S would have mean-field and Curie–Weiss temperatures (S + 1)/S times as large as these classical ones.", "The values leave out spin–orbit coupling.", "The remaining notes are on the crystal's structure and ground state.", "Nearly all the compounds of Fr from which the hull is built are copies of like elements' compounds, so a missing competing phase is likelier than usual.", "The ground state's two gaps alone don't show whether spin–orbit coupling has inverted the bands.", "Without a U, the gap in r²SCAN+rVV10 of a compound with moments on an open d shell can be several times too narrow.", "The magnetic orders were compared without spin–orbit coupling, which is strong on Ta, and can change which is lowest.", "r²SCAN+rVV10 can choose the wrong magnetic order, or give one to a crystal that really has none."], "caution": "Some of these results are doubtful; see the notes after them.", "values": {"curie_temperature_K": null, "mean_field_temperature_K": null, "curie_weiss_temperature_K": -27, "model_keeps_the_order": false, "magnon_bandwidth_meV": null, "mean_spins_with_what_they_induce_μB": {"Ta": 1.0}, "chief_couplings": [{"pair": "Ta–Ta", "distance_Å": 8.11, "neighbours": 8, "J_meV": 0.03}, {"pair": "Ta–Ta", "distance_Å": 8.34, "neighbours": 4, "J_meV": -1.79}]}, "structure": {"cell": {"a": 8.336, "c": 11.149}, "sites": [["Fr", "4d", 0, 0.5, 0.25], ["Ta", "2a", 0, 0, 0], ["I", "4e", 0, 0, 0.2485], ["I", "8h", 0.2389, 0.2389, 0]], "relaxed_in": "r²SCAN+rVV10", "starting_structure": "a guess, made by putting other elements into another crystal's structure, with its cell estimated from like compounds, by learned potentials and a fit to DFT's volumes"}, "ground_state": {"method": "r²SCAN+rVV10", "program": "dft", "energy_above_hull_meV_per_atom": 0, "magnetic_order": "ferromagnetic", "kind_of_order_is_decided_in_this_method": false}, "notes_on_the_results": {"notes": ["They are fitted to E = −Σ J e·e over pairs of unit vectors, so a positive J favours parallel spins. There are 2 couplings, out to 8.3 Å, which take in those of longer bonds. The fit misses the energies by 0.03 meV per spin, where those energies span 7.3 meV per spin. In this method it is a metal, whose couplings can reach much further than these cells show, so the fit is rougher than an insulator's. One of the orders lies 7.0 meV per spin below the calculated order.", "All of one atom's couplings add up to: Ta −6.89 meV.", "Cooled in UppASD, the model ends in a spiral or canted state, 7.0 meV per spin below this order. In that state the Ta–Ta pairs at 8.11 Å that are parallel in this order have a mean cosine of 0.00, and the Ta–Ta pairs at 8.34 Å that are parallel in this order have a mean cosine of −1.00.", "In a classical Monte Carlo (UppASD) the cooled state orders at 12 K, against 28 K in mean field. Since that state isn't the collinear order that was calculated, neither of its temperatures is given as a value. In one direction its order has next to no stiffness, since its layers or chains are hardly coupled or since couplings cancel, and a lone layer or chain of such spins never quite orders. So the Monte Carlo's figure is only an estimate: the temperature at which the order spreads across the finite sample that was simulated, or across one of its layers. Whether and where the real crystal orders would depend on its anisotropy and on quantum fluctuations, which are left out.", "The remaining notes are on the crystal's structure and ground state.", "The crystal's relaxation began in space group Fm-3m with 9 atoms in the primitive cell, and didn't keep that symmetry.", "The magnetic order is undecided, since the lowest states are too close to rank with confidence."]}, "run_times": {"this_property": ["r²SCAN+rVV10 single point, 9 runs (spin-polarised): from 33 s (18 atoms, 64 k-points) to 8.1 min (36 atoms, 36 k-points) on 16 vCPUs, summing to 33 min.", "UppASD, classical Heisenberg Monte Carlo temperature scan with the model's ground state (2 spins and 12 couplings per cell, supercells of some thousands of spins): 60 s on 16 vCPUs (AMD EPYC).", "Together these used 9.0 vCPU-hours."]}}